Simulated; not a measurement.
{"formula": "Tl2HfSi2O7", "space_group": "P2_1/m", "property": "band gap", "method": {"name": "HSE06, without phonons or spin–orbit coupling, but for the values that name the coupling", "program": "dft", "known_error": "In our tests on 56 compounds of Tl, Pb or Bi, HSE06 without spin–orbit coupling missed the measured gap by 0.5 eV on average, and was usually too wide."}, "notes": ["The change that spin–orbit coupling makes to the gap is from HSE06 made self-consistent with it.", "In our tests on 16 gaps under 4 eV, HSE06 with the coupling was 0.2 eV narrower than measured on average, and it can be 1 eV narrower in an ionic crystal.", "Coordinates of k are in the reciprocal axes of the conventional cell."], "structure": {"cell": {"a": 7.258, "b": 5.623, "c": 9.002, "beta": 107.97}, "sites": [["Tl", "2e", 0.1837, 0.25, 0.0399], ["Tl", "2e", 0.2967, 0.25, 0.4647], ["Hf", "2e", 0.7672, 0.25, 0.2394], ["Si", "2e", 0.5672, 0.25, 0.8219], ["Si", "2e", 0.9082, 0.25, 0.6686], ["O", "2e", 0.6963, 0.25, 0.6999], ["O", "2e", 0.714, 0.25, 0.9982], ["O", "2e", 0.8566, 0.25, 0.4807], ["O", "4f", 0.022, 0.0121, 0.7487], ["O", "4f", 0.4355, 0.0123, 0.7806]], "relaxed_in": "r²SCAN", "starting_structure": "a guess, made by putting other elements into another crystal's structure, and relaxing or resizing it with learned potentials"}, "values": {"band_gap_eV": 5.0, "gap_type": "indirect", "valence_top_at": "zone-boundary point k = (0.5, 0.5, 0)", "conduction_bottom_at": "Γ", "least_direct_gap_eV": 5.03, "least_direct_gap_at": "zone-boundary point k = (0.5, 0.5, 0)", "band_gap_with_spin_orbit_eV": 4.73, "least_direct_gap_with_spin_orbit_eV": 4.81}, "ground_state": {"method": "r²SCAN", "program": "dft", "energy_above_hull_meV_per_atom": 0, "band_gap_eV": 4.26, "band_gap_with_spin_orbit_eV": 3.98, "magnetic_order": "none"}, "run_times": {"this_property": ["HSE06 single point with band energies, 2 runs (24 atoms): 33 s (18 k-points, bands at 8 k-points) and 48 s (12 k-points, bands at 3 k-points) on 16 vCPUs (Intel Xeon).", "HSE06+SOC single point with band energies (24 atoms, 12 k-points, bands at 3 k-points): 1.8 min on 32 vCPUs (Intel Xeon).", "Together these used 79 vCPU-minutes."]}}